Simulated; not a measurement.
{"what": "One Xe atom of 25 eV hits Si₀.₅Ge₀.₅(100)-(2×1), with one Cl on each dimer atom, along the normal, as an ion from a plasma would", "aimed_at": "a point 0.1 Å from the highest Si atom", "series": "Other records change one of the energy, the projectile, the angle, the aim and the surface.", "method": "Born–Oppenheimer dynamics on r²SCAN forces from plane-wave PAW DFT in VASP, at a cutoff of 400 eV, with the PAW files Si_GW, Ge_d, H_GW, Cl_h and Xe_GW, the Γ point, Gaussian smearing of 0.08 eV and no dipole correction. Our script moved the atoms by velocity Verlet, with a varying time step. The slab was relaxed in r²SCAN, to forces of 0.04 eV/Å, and starts at rest, with no thermal or zero-point motion. The Xe arrives as a neutral atom with 25 eV far from the surface, and stands for an ion that has been neutralised on its way in. The atoms at the slab's back are on weak springs, with friction and a mass of at least 16 daltons, so that they take up the shock as a deep solid would. Atoms over 6.3 Å to the side of the first contact have a weaker friction, which takes up what would have spread sideways, unless the projectile has touched them or they're off their sites. Spin-polarised states are tried as atoms come loose. They're also tried every 70 steps while a bond is broken. If a trial's state is lower, and the atom or group that gains the moment is loose, that gets the difference back as motion, having been pulled back by too high a state. Otherwise the difference is lost. Whatever comes clear of the slab is taken out of the cell, and its energy is corrected for the rest of its way by calculating it and the slab apart. The run ends 60 fs after the last atom had 1 eV or was on its way out, or at a limit of time or steps. It goes on for up to 510 fs after the hardest collision while a halogen, or a projectile heavier than He, is driven in and most of the energy is potential, since it may then rebound. If a bond has changed, an atom other than H is over 2 Å from its place, or the slab has gained or lost an atom, it's then relaxed with its back held, which is a sudden quench.", "surface": "The slab was cut from the bulk crystal, with 7 atomic layers and an H-capped back. The lowest 2 layers and their H are held. The alloy is one random arrangement, with each layer half Ge and every dimer Si–Ge, whereas Ge gathers at a real face. For this impact it was repeated sideways, to 2 times the area. The cell is Ge₅₆Si₅₆Cl₁₆H₃₂, over 245 Å², and 11.2 Å thick. Here only 64 atoms count as its back, and the rest are free.", "known_errors": "This is one trajectory, and no yield or mean. The first collision changes smoothly with the aim and the energy, but what leaves and what damage stays can change wholly with a shift of a few tenths of an Å, as a real surface's vibrations would bring. The surface is undamaged, where one under a plasma is soon disordered. The electrons stay in their ground state, so an ion's neutralisation energy and any heating of the electrons are left out. Along the part of its path that lies no more than 1 Å outside the slab, Lindhard and Scharff's formula puts the projectile's loss to them at 0.9 eV (4% of its energy), which is only a rough guide for so slow an atom. The usual cells' sizes and frictions were tested with the learned potential NEP89 and a ZBL repulsion, on 780 impacts of Ar at 25 to 75 eV on 13 surfaces, against cells of about 800 to 1,500 atoms, which for the amorphous ones were wider but no deeper. The projectile's fate was the same in 97%, and the energy that it kept differed by a mean 0.4% of the impact's. Where either cell lost an atom off its top, both lost as many in about 70%. The counts of broken bonds differed by 28% of their mean. This sort of impact hasn't been checked against measurements.", "depths": "Depths count down from the host's top, which is the highest atom of its own elements in the slab at rest, outside any loose molecule, and are negative above that. Bonds are judged by distance.", "first_atoms_near_the_line_of_flight_in_r²SCAN": [{"atom": "Cl", "depth_Å": -1.93, "off_the_line_by_Å": 0.64, "bonded_to": "1 Si", "its_shortest_bond_Å": 2.05, "Bader_charge_e": -0.73}, {"atom": "Si", "depth_Å": 0.0, "off_the_line_by_Å": 0.1, "bonded_to": "3 Ge and 1 Cl", "its_shortest_bond_Å": 2.05, "Bader_charge_e": 1.03}, {"atom": "Ge", "depth_Å": 1.22, "off_the_line_by_Å": 1.94, "bonded_to": "3 Ge and 1 Si", "its_shortest_bond_Å": 2.37, "Bader_charge_e": -0.12}, {"atom": "Ge", "depth_Å": 4.16, "off_the_line_by_Å": 1.29, "bonded_to": "1 Ge and 3 Si", "its_shortest_bond_Å": 2.37, "Bader_charge_e": -0.37}], "outcome_in_r²SCAN": "The Xe is reflected, and keeps 1.86 eV (7.4% of its energy). Nothing else leaves within 691 fs. Once relaxed, atoms of the slab that have moved by over 1 Å: 1 Ge, 1 Si and 3 Cl (the deepest began 4.0 Å beneath the host's top). The furthest move is 7.05 Å. Bonds between its remaining atoms that are broken: 3 Ge–Si, 1 Si–Cl, 1 Si–Si and 1 Ge–Cl. New ones: 3 Si–Cl, 1 Ge–Si, 1 Ge–Cl and 1 Si–Si (2.05 to 2.55 Å).", "the_trajectory_in_r²SCAN": {"fs": 691, "steps": 252, "the_projectile's_greatest_depth_Å": -0.18, "its_closest_approaches_Å": {"Cl": 2.11, "Ge": 2.65, "Si": 2.42}, "falls_to_a_lower_electronic_state": ["0.05 eV at 361 fs"], "what_came_clear": [{"what": "Xe", "through": "the top", "clear_after_fs": 631, "kinetic_energy_far_away_eV": 1.86, "degrees_from_the_normal": 10, "turned_by_degrees": 170, "cost_of_the_rest_of_its_way_when_taken_out_eV": 0.02}], "greatest_kinetic_energy_of_one_of_the_slab's_atoms_eV": {"Si": {"in_the_trajectory": 2.13, "from_a_head-on_collision_of_two_free_atoms": 14.52}, "Ge": {"in_the_trajectory": 1.62, "from_a_head-on_collision_of_two_free_atoms": 22.93}, "Cl": {"in_the_trajectory": 11.88, "from_a_head-on_collision_of_two_free_atoms": 16.74}}, "where_the_energy_is_at_the_end_eV": {"the_motion_of_all_that_left": 1.86, "the_motion_of_all_that_stayed": 3.99, "potential_energy": 9.88, "taken_up_by_friction": 9.23, "lost_in_changes_of_electronic_state": 0.05, "lost_by_the_total's_error": -0.02}, "some_steps": {"columns": ["fs", "the projectile's depth, Å", "its kinetic energy, eV", "its nearest atom, Å", "the slab's kinetic energy, eV", "the potential energy, eV"], "rows": [[1.3, -5.96, 25.02, "Cl 4.08", 0.0, -0.02], [11.6, -5.34, 24.98, "Cl 3.46", 0.0, 0.03], [22.3, -4.69, 24.41, "Cl 2.84", 0.01, 0.58], [33.4, -4.04, 21.11, "Cl 2.30", 0.45, 3.45], [43.3, -3.53, 14.33, "Cl 2.11", 3.97, 6.74], [46.2, -3.41, 12.48, "Cl 2.14", 5.83, 6.72], [63.2, -2.79, 7.98, "Cl 2.87", 13.77, 3.28], [82.7, -2.17, 7.12, "Cl 3.01", 12.74, 5.18], [210.9, -0.19, 0.03, "Ge 3.09", 5.81, 17.51], [336.9, -1.32, 1.62, "Ge 3.57", 5.49, 14.0], [456.9, -3.09, 1.76, "Cl 3.33", 4.95, 12.33], [612.9, -5.63, 1.88, "Cl 4.25", 4.29, 10.73], [654.9, null, null, null, 4.03, 10.37]]}}, "the_hardest_collision": {"about": "The step with the greatest force on the projectile, before anything had left. Its potential energy counts from the slab at rest and the projectile far away, and is a single point in each method on r²SCAN's structures. ", "fs": 43.3, "depth_Å": -3.53, "nearest_atom": "Cl", "distance_Å": 2.11, "r²SCAN_force_eV_per_Å": 17.0, "the_projectile's_kinetic_energy_eV": 14.33, "potential_energy_eV": {"r²SCAN": 6.74, "r²SCAN+rVV10": 6.57, "PBEsol": 6.17, "RPBE": 6.97}, "the_methods'_spread": "0.80 eV, which is 3% of the impact's energy"}, "afterwards": {"about": "The slab was relaxed in r²SCAN to forces of 0.07 eV/Å, which can leave a few tenths of an eV of strain. The lasting energy is that of this slab, and of each atom or group that was taken out, relaxed and at rest, over the untouched slab's and the free projectile's. The other methods' are single points on r²SCAN's structures. One k-point couples the damage to its periodic images, so each method's value includes +0.16 eV, by which a shifted 2×2 mesh changes r²SCAN's on the same structures.", "methods_on_its_sign": "they agree", "starting_places_with_no_like_atom_within_1_Å": "1 Ge, 1 Si and 3 Cl", "the_furthest_moves_of_over_1_Å": ["Cl from 0.37 -0.53 1.93 to 3.10 -3.24 -3.97", "Cl from 3.14 -3.38 2.00 to 1.25 -1.40 1.64", "Cl from -2.38 2.25 1.97 to -1.07 0.86 1.48", "Si from 1.79 -1.94 -4.02 to 0.91 -1.10 -3.48", "Ge from -1.83 1.71 -0.06 to -2.69 2.56 0.42"]}, "starting_structure": {"about": "36 atoms at and beneath the first contact, relaxed in r²SCAN. All places are in Cartesian Å, with x and y from the aim, and z from the host's top. The line of flight crosses x = y = 0 at z = 0.00.", "cell": [[11.067, 11.067, 0.0], [-11.067, 11.067, 0.0], [0.0, 0.0, 25.2]], "r²SCAN_gap_on_these_k-points_eV": 1.31, "atoms": ["Cl -2.38 -3.22 2.04", "Cl 3.17 2.33 2.00", "Cl 3.14 -3.38 2.00", "Cl -2.38 2.25 1.97", "Cl 0.37 -0.53 1.93", "Cl -5.09 -0.44 1.90", "Cl 5.98 -0.44 1.90", "Cl 0.40 5.07 1.85", "Si -0.09 -0.03 0.00", "Ge -2.89 -2.74 -0.01", "Si -4.61 -0.97 -0.02", "Ge 3.69 -3.89 -0.04", "Ge 2.67 2.81 -0.06", "Ge -1.83 1.71 -0.06", "Si 0.90 4.54 -0.07", "Ge 4.64 -1.97 -1.21", "Ge -3.81 -4.65 -1.21", "Ge 1.72 0.90 -1.22", "Si -0.87 3.56 -1.25", "Ge -0.99 -1.84 -1.28", "Si -3.68 0.78 -1.30", "Si 4.52 3.70 -1.30", "Si 1.86 -4.77 -1.32", "Si -5.11 2.24 -2.51", "Ge -2.31 4.99 -2.53", "Ge 3.15 -0.58 -2.55", "Si 0.45 -3.30 -2.58", "Si -2.37 -0.53 -2.77", "Ge 0.41 2.25 -2.78", "Si -0.93 -4.67 -3.93", "Ge 4.58 0.85 -3.93", "Si 1.79 -1.94 -4.02", "Si 1.82 3.63 -4.08", "Si -3.71 -1.90 -4.08", "Ge -0.99 0.83 -4.16", "Si 0.47 -0.55 -5.45"]}, "run_times": ["r²SCAN relaxation in VASP (160 atoms): 1,441 s on 32 vCPUs (AMD EPYC).", "single points of a free atom or molecule in VASP, in several spin states (r²SCAN) (1 atoms): 139 s on 16 vCPUs (AMD EPYC).", "a leg of a r²SCAN trajectory in VASP, 5 runs (161 atoms): 5,192 to 7,400 s each on 32 vCPUs (Intel Xeon).", "single points in VASP (r²SCAN, r²SCAN+rVV10, PBEsol, RPBE), 3 runs (160 to 161 atoms): 435 to 727 s each on 32 vCPUs (AMD EPYC).", "single points of a free atom or molecule in VASP, in several spin states (r²SCAN, r²SCAN+rVV10, PBEsol, RPBE) (1 atoms): 111 s on 16 vCPUs (AMD EPYC).", "r²SCAN relaxation in VASP, after an impact (160 atoms): 8,625 s on 32 vCPUs (AMD EPYC).", "single point in VASP (r²SCAN), 2 runs (160 atoms): 831 to 994 s each on 32 vCPUs (Intel Xeon).", "r²SCAN single point in VASP, with Bader's charges by critic2 (160 atoms): 455 s on 32 vCPUs (AMD EPYC)."]}